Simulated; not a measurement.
{"material": "amorphous Sr₅₀Si₃₀Al₂₀ oxide", "family": "silicate, aluminate and oxynitride glasses", "design": {"Al": 20, "Mg": 0, "Sr": 50, "La": 0, "Y": 0, "Sc": 0, "Ta": 0, "Ti": 0, "nitrogen": 0}, "nominal_atomic_percent": {"Sr": 20.83, "Si": 12.5, "Al": 8.33, "O": 58.33}, "method": "One small cell of this glass, which a learned potential quenched from the melt. r²SCAN in the DFT code relaxed the atoms without spin, in a cell whose volume the potential had set, and HSE06 was run on the result. A gap lies between a cell's highest filled and lowest empty levels at Γ, so tail and defect states count. The formation energy is from the elements' crystals and O₂ and N₂ molecules, with no correction. The quench is many orders of magnitude faster than any real melt's, and the glass has no hydrogen or pores, so a deposited film may be denser or lighter. This composition may crystallise or unmix when it is really melted.", "check_against_measurements": "None of these values has been checked against measurements.", "atoms_in_the_cell": {"Al": 6, "O": 46, "Si": 10, "Sr": 17}, "shows_crystalline_order": false, "formation_energy_ev_per_atom": -3.19, "r2scan_gap_ev": 3.961, "hse06_gap_ev": 5.013, "relaxation": {"converged": true, "steps": 5, "energy_change_ev": -0.072, "largest_force_left_ev_per_angstrom": 0.049}, "structure_from_the_learned_potential": {"cubic_cell_side_angstrom": 10.661, "positions_angstrom": {"Al": [[7.211, 1.769, 4.29], [8.757, 3.185, 6.533], [5.157, 8.169, 1.983], [8.448, 6.127, 7.172], [0.723, 5.135, 2.467], [3.819, 5.531, 3.581]], "O": [[2.511, 7.83, 10.148], [9.384, 7.425, 7.922], [0.892, 1.626, 4.099], [10.37, 2.201, 0.03], [1.454, 9.174, 3.997], [7.408, 1.976, 9.619], [2.694, 10.441, 5.966], [0.95, 5.639, 0.841], [4.327, 9.27, 0.825], [6.5, 2.267, 2.697], [6.809, 6.458, 7.694], [8.877, 8.323, 4.054], [2.451, 3.563, 9.822], [8.133, 6.089, 2.771], [5.272, 0.948, 4.857], [4.878, 8.655, 8.992], [5.415, 9.502, 3.148], [4.185, 6.814, 2.439], [8.921, 1.986, 3.742], [5.487, 3.864, 0.8], [3.879, 5.717, 5.291], [2.204, 5.009, 3.294], [7.258, 2.911, 5.651], [10.437, 3.724, 2.775], [7.489, 10.654, 4.439], [4.194, 4.871, 8.327], [5.764, 9.116, 5.829], [8.766, 4.472, 7.724], [0.16, 9.93, 6.299], [4.09, 1.816, 1.812], [1.889, 7.939, 6.496], [8.071, 5.482, 0.201], [0.441, 10.441, 0.906], [9.096, 1.706, 7.458], [6.606, 7.608, 1.122], [1.573, 4.249, 7.524], [3.472, 2.42, 7.515], [9.407, 0.049, 9.452], [8.833, 6.086, 5.432], [8.589, 0.598, 1.278], [2.924, 10.359, 9.398], [10.223, 3.395, 5.516], [9.198, 7.821, 0.848], [4.728, 4.021, 3.37], [7.223, 10.467, 8.096], [10.618, 6.399, 3.474]], "Si": [[8.051, 6.754, 1.241], [2.955, 3.788, 8.284], [9.085, 6.749, 3.964], [8.22, 0.964, 8.639], [9.865, 0.662, 0.283], [5.122, 3.046, 2.14], [3.639, 9.006, 9.992], [1.547, 9.297, 5.637], [5.94, 10.104, 4.585], [10.35, 2.701, 4.029]], "Sr": [[0.653, 8.745, 8.572], [4.651, 0.112, 7.458], [8.395, 3.247, 1.433], [6.567, 4.376, 9.257], [10.657, 4.498, 9.55], [2.209, 1.483, 0.223], [4.933, 3.6, 5.837], [4.569, 7.18, 7.011], [7.379, 8.207, 9.362], [1.092, 1.616, 6.67], [0.898, 8.036, 1.58], [6.205, 0.459, 0.915], [3.072, 0.41, 3.63], [9.824, 10.354, 3.283], [1.31, 5.72, 5.609], [3.379, 5.553, 0.267], [8.436, 9.165, 6.261]]}}, "structure_relaxed_by_dft": {"cubic_cell_side_angstrom": 10.661, "positions_angstrom": {"Al": [[7.209, 1.774, 4.29], [8.762, 3.194, 6.532], [5.166, 8.152, 1.998], [8.445, 6.128, 7.185], [0.725, 5.132, 2.474], [3.82, 5.526, 3.588]], "O": [[2.495, 7.862, 10.136], [9.379, 7.43, 7.931], [0.879, 1.625, 4.09], [10.381, 2.198, 0.026], [1.438, 9.198, 3.986], [7.424, 1.982, 9.606], [2.659, 10.482, 5.96], [0.951, 5.631, 0.843], [4.324, 9.247, 0.839], [6.509, 2.269, 2.688], [6.812, 6.452, 7.719], [8.877, 8.311, 4.022], [2.447, 3.548, 9.821], [8.136, 6.064, 2.771], [5.273, 0.957, 4.844], [4.876, 8.642, 8.995], [5.421, 9.501, 3.156], [4.191, 6.787, 2.421], [8.917, 1.99, 3.728], [5.466, 3.856, 0.795], [3.889, 5.706, 5.299], [2.204, 4.996, 3.303], [7.255, 2.897, 5.668], [10.444, 3.711, 2.755], [7.494, 10.661, 4.427], [4.188, 4.859, 8.328], [5.766, 9.127, 5.821], [8.763, 4.472, 7.73], [0.137, 9.921, 6.286], [4.107, 1.8, 1.82], [1.901, 7.971, 6.481], [8.064, 5.488, 0.196], [0.437, 10.439, 0.901], [9.116, 1.72, 7.463], [6.618, 7.605, 1.132], [1.579, 4.265, 7.528], [3.47, 2.426, 7.503], [9.428, 0.05, 9.448], [8.809, 6.124, 5.443], [8.588, 0.606, 1.255], [2.982, 10.398, 9.442], [10.219, 3.399, 5.497], [9.208, 7.8, 0.871], [4.71, 3.998, 3.375], [7.251, 10.461, 8.088], [10.616, 6.391, 3.484]], "Si": [[8.059, 6.74, 1.252], [2.95, 3.781, 8.285], [9.078, 6.739, 3.96], [8.236, 0.964, 8.633], [9.872, 0.664, 0.278], [5.127, 3.042, 2.14], [3.649, 9.012, 9.997], [1.532, 9.317, 5.624], [5.947, 10.118, 4.582], [10.341, 2.703, 4.016]], "Sr": [[0.635, 8.745, 8.559], [4.638, 0.121, 7.453], [8.391, 3.262, 1.446], [6.554, 4.378, 9.262], [10.652, 4.452, 9.566], [2.213, 1.497, 0.267], [4.932, 3.607, 5.827], [4.587, 7.178, 6.991], [7.407, 8.204, 9.371], [1.067, 1.625, 6.671], [0.892, 8.032, 1.59], [6.203, 0.434, 0.945], [3.06, 0.425, 3.641], [9.8, 10.346, 3.276], [1.312, 5.753, 5.611], [3.376, 5.555, 0.257], [8.43, 9.137, 6.236]]}}, "run_times": ["a learned potential's quench at 7 K/ps in LAMMPS, 4 melts to a run, 4 runs (396 to 403 atoms): 2,318 to 2,342 s each on 4 vCPUs (Intel Xeon).", "a learned potential's quench of 6 small cells in LAMMPS (79 atoms): 168 s on 4 vCPUs (AMD EPYC).", "r²SCAN relaxation, 6 runs (77 to 84 atoms): 19 to 51 s each on 16 vCPUs (AMD EPYC, Intel Xeon).", "r²SCAN single point, 6 runs (77 to 84 atoms): 5 to 19 s each on 16 vCPUs (AMD EPYC, Intel Xeon).", "HSE06 single point, 6 runs (77 to 84 atoms): 14 to 30 s each on 16 vCPUs (AMD EPYC, Intel Xeon)."]}